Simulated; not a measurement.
{"step": "COH* → OH* + C*", "face": "Rh(111)", "method": "r²SCAN+rVV10 single points in two plane-wave PAW programs, our DFT code and VASP 6.6.1 (at 600 eV, mostly on its GW or hard potentials, with real-space projectors and from a rough start in RPBE), on a saddle and the minima on its two sides, as rev-vdW-DF2 made them from a learned potential's path. They share the slab of 64 atoms, the k-mesh and the smearing. Both values are without spin, so that they can be compared. rev-vdW-DF2 found no moment at the saddle, though r²SCAN may have a lower, magnetic state. The minima needn't be the lowest states of the reactants and products, and a star marks what is adsorbed. This tests the programs, and says nothing of the functional's own error.", "bonded": {"before": "C to 3 Rh", "top": "C to 3 Rh; O to 1 Rh", "after": "C to 3 Rh; O to 2 Rh"}, "top_above_the_minimum_before_it_eV": {"our DFT code": 1.697, "VASP": 1.693, "difference": "0.004 eV, 0.2% of their mean size"}, "top_above_the_minimum_after_it_eV": {"our DFT code": 1.105, "VASP": 1.104, "difference": "0.001 eV, 0.1% of their mean size"}, "run_times": ["r²SCAN+rVV10 single point on a slab in our DFT code, with a search for lower electronic states, 3 runs (67 atoms): 117 to 121 s each on 16 vCPUs (AMD EPYC)."]}